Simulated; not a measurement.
{"material": "I4₁/a SrWO₄(001) on P4/nmm BiOF(001)", "family": "junctions of semiconductors and insulators", "design": {"substrate": "BiOF", "film": "SrWO4", "fit": 1}, "method": "One abrupt interface between two stoichiometric slabs in vacuum, at 0 K, with the film strained to the substrate. Indices are on the axes of each space group's standard setting. Each crystal was relaxed beforehand in r²SCAN+rVV10 in VASP. The learned potential PET-MAD ranked its faces and endings, and with D3 chose the arrangement, and but for magnetic metals and some other magnets set the film's thinning and inner displacements and each slab's far face, which DFT holds as they are. r²SCAN+rVV10 in our DFT code (PAW, 480 eV, dipole correction) relaxed up to 6 Å on each side of the interface, and the same atoms of each slab alone, for up to three pairs of endings. The values are those of the pair with the highest work of separation less the cost of its two cuts, which is the potential's less what the bare slabs gain in DFT. Band edges are those of the unstrained bulk crystals in HSE06, plus any spin–orbit shift, lined up by the atoms' potentials in each slab's middle, and followed to the interface along any field there. The spin–orbit shifts of BiOF are HSE06's own, on that build. They're how far the whole zone's edges move, against the mean potential, when the coupling is turned on. The spin–orbit shifts of SrWO₄ are from r²SCAN in VASP.", "check_against_measurements": {"summary": "The valence offsets were compared with published measurements on 103 pairs, whatever face was measured, and the conduction offsets on 40, many of them derived from measured gaps. They were 0.91 and 0.93 eV off (root mean square). Half of the valence offsets were within 0.38 eV, but 19 missed by over 1 eV, and the worst by 3.9 eV. Sorted afterwards, those with a face that is said to be made neutral by a partly filled plane, or with a warning of a field, did no better than predicting no change, and those with a gap of over 6 eV were about 1.2 eV off. The work and the dipole are unchecked. About a fifth of the library was added after this comparison: most of its magnets, ordered alloys and semimetals, every crystal of over 24 atoms, and those with Pr, Nd or a noble gas.", "properties": {"valence offset": {"bar": "missed, with a mean error in a change of 0.92 eV, against a bar of 0.35 and 1.76 for predicting no change", "least_change_taken_as_resolved": "0.95 eV"}, "conduction offset": {"bar": "missed, with a mean error in a change of 0.70 eV, against a bar of 0.35 and 1.42 for predicting no change", "least_change_taken_as_resolved": "0.95 eV"}}}, "known_limit": "Our DFT code often warns that a k-mesh, which is shifted off Γ, lacks the crystal's symmetry. For 107 bulk crystals with that warning, the HSE06 gaps were within 0.1 eV of VASP's. Its effect on the slabs is untested.", "warnings": ["Nothing tests how far the two crystals would react in time, or whether this interface could be grown. Other faces, endings or oxygen contents can give very different values."], "caution": "Some of these results are doubtful; see the notes after them.", "substrate": {"formula": "BiOF", "space_group": "P4/nmm", "lattice_lengths_A": [3.729, 3.729, 6.179], "face": "(001)", "cells_in_the_ending": 1, "outer_planes_before_relaxing": "F, Bi at 0.8 Å, O₂ at 2.1 Å", "on_the_relaxed_bare_face": "each element's outermost atom lies at a depth of 0.0 Å for F, 0.8 Å for Bi and 2.1 Å for O", "hse06_gap_eV": 4.09, "r2scan_rvv10_gap_without_spin_orbit_coupling_eV": 3.78, "spin_orbit_coupling_included": true, "bare_ionisation_energy_eV": 7.46, "bare_electron_affinity_eV": 3.38}, "film": {"formula": "SrWO4", "space_group": "I4_1/a", "lattice_lengths_A": [5.406, 5.406, 11.843], "face": "(001)", "cells_in_the_ending": 1, "outer_planes_before_relaxing": "O₂, SrW at 1.0 Å, O₂ at 2.0 Å, O₂ at 3.0 Å", "on_the_relaxed_bare_face": "each element's outermost atom lies at a depth of 0.0 Å for O, 0.9 Å for Sr and 1.0 Å for W", "note": "The lattice lengths are the unstrained crystal's, and the bare levels the strained film's.", "hse06_gap_eV": 5.95, "r2scan_rvv10_gap_without_spin_orbit_coupling_eV": 4.91, "spin_orbit_coupling_included": true, "bare_ionisation_energy_eV": 8.32, "bare_electron_affinity_eV": 2.37}, "fit": "1 cell of SrWO₄(001) on 2 of BiOF(001), with [010] along [110], in 27.8 Å² and 78 atoms; the film is strained by −2.5% and −2.5% in the plane and +1.9% along its normal", "values": {"valence_offset_eV": -0.41, "conduction_offset_eV": 1.46, "work_of_separation_J_per_m2": 0.77, "shortest_distance_across_A": 2.68, "interface_dipole_eV": 0.45, "alignment": "straddling (type I), with the lower conduction edge in BiOF and the higher valence edge in BiOF"}, "standard_errors": {}, "definitions": {"valence_offset_eV": "The film's valence edge less the substrate's.", "conduction_offset_eV": "The film's conduction edge less the substrate's.", "work_of_separation_J_per_m2": "The energy to part the interface into two relaxed slabs, with the film still strained.", "shortest_distance_across_A": "The shortest distance between an atom of the substrate and one of the film.", "interface_dipole_eV": "How far joining raises the film's levels against the substrate's, from where a common vacuum level puts them."}, "search": ["the learned potential PET-MAD, with D3's dispersion, relaxed 32 placings, and has a work of separation of 0.78 J/m² for this one", "BiOF ends, before relaxing and in one cell of its face, in F, Bi at 0.8 Å, O₂ at 2.1 Å", "SrWO₄ ends, before relaxing and in one cell of its face, in O₂, SrW at 1.0 Å, O₂ at 2.0 Å, O₂ at 3.0 Å"], "other_endings": [], "bonding": "shortest distance across 2.68 Å (O–Bi, the film's atom first); contacts within 1.17 times their covalent radii and 0.7 Å of both atoms' shortest: Sr–F 7.2 per nm² at 2.70–2.71 Å", "structure": {"cell_A": [[3.729, 3.729, 0.0], [-3.729, 3.729, 0.0], [0.0, 0.0, 51.84]], "symbols": "F Bi O O Bi F F Bi O O Bi F F Bi O O Bi F F Bi O O Bi F F Bi O O Bi F F Bi O O Bi F O O Sr W O O O O Sr W O O O O Sr W O O O O Sr W O O O O Sr W O O O O Sr W O O O O Sr W O O", "substrate_atoms": 36, "positions_from_the_learned_potential_A": [[-1.73, 3.9, 6.71], [-0.1, 1.75, 7.54], [-0.02, 7.44, 8.84], [1.84, 1.85, 8.84], [-1.91, 3.67, 10.13], [0.05, 1.94, 11.0], [-1.86, 3.73, 12.88], [-0.0, 1.86, 13.73], [0.0, 0.0, 15.03], [1.86, 1.86, 15.03], [-1.86, 3.73, 16.33], [-0.0, 1.86, 17.18], [-1.65, 3.75, 19.07], [0.0, 1.94, 19.94], [0.0, 0.0, 21.22], [-1.86, 5.6, 21.24], [-1.94, 3.72, 22.54], [-0.1, 1.39, 23.64], [2.0, 3.9, 6.71], [-0.1, 5.47, 7.54], [-0.02, 3.71, 8.84], [1.84, 5.58, 8.84], [1.82, 3.67, 10.13], [0.05, 5.67, 11.0], [1.86, 3.73, 12.88], [-0.0, 5.59, 13.73], [-0.0, 3.73, 15.03], [1.86, 5.59, 15.03], [1.86, 3.73, 16.33], [-0.0, 5.59, 17.18], [1.67, 3.73, 19.06], [-0.01, 5.51, 19.93], [0.0, 3.73, 21.25], [-1.86, 1.87, 21.26], [1.95, 3.74, 22.54], [0.1, 6.08, 23.64], [-0.26, 6.05, 45.13], [0.26, 1.44, 45.13], [0.0, 3.75, 44.17], [0.0, 0.02, 44.12], [2.23, 4.07, 43.17], [-2.22, 3.42, 43.18], [-0.42, 5.28, 42.15], [0.42, 2.21, 42.15], [-1.86, 1.88, 41.16], [1.87, 1.88, 41.16], [2.21, 3.32, 40.16], [-2.2, 4.17, 40.16], [-0.3, 2.3, 39.13], [0.32, 5.19, 39.13], [0.0, 0.02, 38.13], [0.01, 3.74, 38.13], [-1.44, 4.06, 37.12], [1.44, 3.43, 37.12], [-0.42, 1.57, 36.12], [0.43, 5.92, 36.11], [1.87, 1.88, 35.11], [-1.86, 1.88, 35.11], [-1.55, 3.32, 34.1], [1.56, 4.17, 34.1], [-0.3, 6.03, 33.1], [0.32, 1.46, 33.1], [0.0, 3.74, 32.09], [0.01, 0.02, 32.1], [2.29, 4.06, 31.09], [-2.28, 3.43, 31.09], [-0.44, 5.28, 30.04], [0.45, 2.22, 30.04], [-1.86, 1.88, 29.09], [1.87, 1.88, 29.03], [2.18, 3.34, 28.04], [-2.16, 4.16, 28.03], [-0.3, 2.24, 27.11], [0.32, 5.26, 27.1], [0.0, 0.02, 25.96], [0.0, 3.74, 26.2], [-1.4, 4.01, 25.15], [1.4, 3.48, 25.15]], "relaxed_positions_A": [[-1.73, 3.9, 6.71], [-0.1, 1.75, 7.54], [-0.02, 7.44, 8.84], [1.84, 1.85, 8.84], [-1.91, 3.67, 10.13], [0.05, 1.94, 11.0], [-1.86, 3.73, 12.88], [0.0, 1.86, 13.73], [0.0, 0.0, 15.03], [1.86, 1.86, 15.03], [-1.86, 3.73, 16.33], [0.0, 1.86, 17.18], [-1.7, 3.74, 19.07], [0.01, 1.93, 19.94], [0.0, 0.0, 21.22], [-1.86, 5.6, 21.24], [-1.93, 3.72, 22.54], [-0.1, 1.4, 23.63], [2.0, 3.9, 6.71], [-0.1, 5.47, 7.54], [-0.02, 3.71, 8.84], [1.84, 5.58, 8.84], [1.82, 3.67, 10.13], [0.05, 5.67, 11.0], [1.86, 3.73, 12.88], [0.0, 5.59, 13.73], [0.0, 3.73, 15.03], [1.86, 5.59, 15.03], [1.86, 3.73, 16.33], [0.0, 5.59, 17.18], [1.71, 3.72, 19.07], [-0.0, 5.53, 19.94], [0.0, 3.73, 21.23], [-1.86, 1.87, 21.25], [1.94, 3.74, 22.54], [0.1, 6.07, 23.63], [-0.26, 6.05, 45.1], [0.26, 1.44, 45.1], [0.0, 3.75, 44.14], [0.0, 0.02, 44.09], [2.23, 4.07, 43.15], [-2.22, 3.42, 43.15], [-0.42, 5.28, 42.12], [0.42, 2.21, 42.12], [-1.86, 1.88, 41.13], [1.87, 1.88, 41.13], [2.21, 3.32, 40.13], [-2.2, 4.17, 40.13], [-0.3, 2.3, 39.11], [0.32, 5.19, 39.1], [0.0, 0.02, 38.1], [0.0, 3.74, 38.1], [-1.44, 4.06, 37.1], [1.44, 3.43, 37.09], [-0.42, 1.57, 36.09], [0.43, 5.92, 36.08], [1.87, 1.88, 35.08], [-1.86, 1.88, 35.08], [-1.55, 3.32, 34.08], [1.56, 4.17, 34.07], [-0.3, 6.03, 33.07], [0.32, 1.46, 33.07], [0.0, 3.74, 32.06], [0.0, 0.02, 32.07], [2.29, 4.06, 31.06], [-2.29, 3.43, 31.06], [-0.44, 5.29, 30.03], [0.44, 2.2, 30.03], [-1.86, 1.88, 29.07], [1.87, 1.88, 29.01], [2.16, 3.34, 28.02], [-2.15, 4.15, 28.02], [-0.29, 2.23, 27.11], [0.3, 5.26, 27.11], [0.0, 0.02, 25.95], [0.0, 3.74, 26.2], [-1.4, 3.99, 25.15], [1.4, 3.49, 25.15]], "largest_force_eV_per_A": 0.029}, "notes_on_the_results": {"warnings": ["In the slab of SrWO₄, the elements' potentials have shifted from the bulk's by amounts that differ by 0.27 eV, and their mean places its edges.", "The comparison with measurements had no search of the whole zone, and took every spin–orbit shift from r²SCAN, so it doesn't test how the edges of BiOF are found here."]}, "run_times": ["structure search with the learned potential PET-MAD and D3 (78 atoms): 159 s on 16 vCPUs (AMD EPYC).", "r²SCAN+rVV10 potentials and edges of a bulk crystal in our DFT code, 2 runs (6 to 12 atoms): 4 to 6 s each on 16 vCPUs (AMD EPYC).", "HSE06 band edges of a bulk crystal in our DFT code, 2 runs (6 to 12 atoms): 6 to 15 s each on 16 vCPUs (AMD EPYC, Intel Xeon).", "r²SCAN+rVV10 relaxation of a slab in our DFT code, 3 runs (36 to 78 atoms): 33 to 85 s each on 16 vCPUs (AMD EPYC).", "r²SCAN+rVV10 single point of a slab in our DFT code, 3 runs (36 to 78 atoms): 17 to 44 s each on 16 vCPUs (AMD EPYC, Intel Xeon).", "HSE06 band edges of BiOF, at listed points and over the zone, in our DFT code (6 atoms): 12 s on 16 vCPUs (AMD EPYC).", "HSE06 band edges of BiOF over the zone, without and with spin–orbit coupling, each started from r²SCAN, in our DFT code (6 atoms): 38 s on 16 vCPUs (Intel Xeon).", "HSE06 band edges of SrWO₄, at listed points and over the zone, in our DFT code (12 atoms): 16 s on 16 vCPUs (AMD EPYC)."]}